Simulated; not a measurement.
{"series": "The wires of Al3Hf (D022) along [001]", "what_changes": "the diameter, and with it the cross-section's shape and any surplus element", "about": "These values are gathered from the members' own records, and the series may have further members that aren't given here. A pair of members is compared in the methods that have both. The methods disagree on it if two put it in opposite orders, each by more than any stated margin, and it's otherwise too close to tell if one is within that margin. Signs are counted likewise. A percentage is null where the mean size is within the margin. Agreement between methods doesn't show that they're right.", "quantities": [{"quantity": "the ballistic conductance per area along [001], in 1/(fΩ m²)", "methods_and_checks": [{"for": ["0.44 nm, of Al6Hf2", "0.63 nm, of Al12Hf4"], "about": "Plane-wave DFT in VASP, for perfect, free-standing cuts through the crystal, relaxed in r²SCAN in their shortest repeat, and scaled to each other method's lattice. Sizes are nominal. The ballistic conductance counts the open channels at 300 K, and isn't a resistivity. It hasn't been checked against measurements."}, {"for": ["0.77 nm, of Al18Hf6", "0.94 nm, of Al27Hf9"], "about": "Plane-wave DFT in VASP, for perfect, free-standing cuts through the crystal, relaxed in r²SCAN in their shortest repeat, and scaled to each other method's lattice. PBEsol+SOC has spin–orbit coupling. Sizes are nominal. The ballistic conductance counts the open channels at 300 K, and isn't a resistivity. It hasn't been checked against measurements."}], "members": [{"member": "0.44 nm, of Al6Hf2", "note": "An atom moved by 1.6 Å from the ideal cut, so this has partly rebuilt itself, and may no longer have the named faces or the crystal's packing. It has moments in r²SCAN, unlike the bulk in these runs. r²SCAN tends to overestimate a metal's moments, so they may be too large or spurious. In PBEsol the conductance changes by over half within 0.1 eV of the chemical potential, so a small error in the levels would move it much.", "r²SCAN": 0.52, "PBEsol": 0.581, "RPBE": 0.505}, {"member": "0.63 nm, of Al12Hf4", "note": "An atom moved by 2.0 Å from the ideal cut, so this has partly rebuilt itself, and may no longer have the named faces or the crystal's packing. It has moments in r²SCAN, unlike the bulk in these runs. r²SCAN tends to overestimate a metal's moments, so they may be too large or spurious. In r²SCAN it has a gap, so only thermal carriers conduct, and their number is very unsure, as these functionals usually underestimate gaps. The work function is then counted from within that gap.", "r²SCAN": 0.0346, "PBEsol": 0.239, "RPBE": 0.203}, {"member": "0.77 nm, of Al18Hf6", "note": "An atom moved by 1.4 Å from the ideal cut, so this has partly rebuilt itself, and may no longer have the named faces or the crystal's packing. It has moments in r²SCAN, unlike the bulk in these runs. r²SCAN tends to overestimate a metal's moments, so they may be too large or spurious. The methods differ by over half on the largest moment, which is part of their spread. Its moments gain only 7 meV, on few k-points, and weren't checked on denser ones, which removed some such gains in other wires. In PBEsol, RPBE and PBEsol+SOC the conductance changes by over half within 0.1 eV of the chemical potential, so a small error in the levels would move it much.", "r²SCAN": 0.291, "PBEsol": 0.507, "RPBE": 0.41, "PBEsol+SOC": 0.412}, {"member": "0.94 nm, of Al27Hf9", "note": "An atom moved by 2.0 Å from the ideal cut, so this has partly rebuilt itself, and may no longer have the named faces or the crystal's packing. One of PBEsol's two first relaxations ran out of steps, and might have ended lower. In r²SCAN the conductance changes by over half within 0.1 eV of the chemical potential, so a small error in the levels would move it much.", "r²SCAN": 0.226, "PBEsol": 0.241, "RPBE": 0.21, "PBEsol+SOC": 0.23}], "agreement": {"margin": 0.01, "all methods": {"on_each_member's_sign": {"agree": 4, "disagree": 0}, "on_each_pair's_order": {"agree": 5, "disagree": 0, "too_close_to_tell": 1}}, "PBEsol against r²SCAN": {"on_each_member's_sign": {"agree": 4, "disagree": 0}, "on_each_pair's_order": {"agree": 5, "disagree": 0, "too_close_to_tell": 1}, "mean_difference": 0.124, "mean_absolute_difference_as_percent_of_the_mean_size": 46.3, "mean_absolute_difference_in_changes_between_members_as_percent_of_their_mean_size": 49.1}, "RPBE against r²SCAN": {"on_each_member's_sign": {"agree": 4, "disagree": 0}, "on_each_pair's_order": {"agree": 5, "disagree": 0, "too_close_to_tell": 1}, "mean_difference": 0.0641, "mean_absolute_difference_as_percent_of_the_mean_size": 29.7, "mean_absolute_difference_in_changes_between_members_as_percent_of_their_mean_size": 45.2}, "PBEsol+SOC against r²SCAN": {"on_each_member's_sign": {"agree": 2, "disagree": 0}, "on_each_pair's_order": {"agree": 1, "disagree": 0}, "mean_difference": 0.0625, "mean_absolute_difference_as_percent_of_the_mean_size": 24.2, "mean_absolute_difference_in_changes_between_members_as_percent_of_their_mean_size": 180.0}}}, {"quantity": "the excess energy over the bulk and any surplus element, for the nominal surface, in J/m²", "methods_and_checks": [{"for": ["0.44 nm, of Al6Hf2", "0.63 nm, of Al12Hf4"], "about": "Plane-wave DFT in VASP, for perfect, free-standing cuts through the crystal, relaxed in r²SCAN in their shortest repeat, and scaled to each other method's lattice. Sizes are nominal. The ballistic conductance counts the open channels at 300 K, and isn't a resistivity. It hasn't been checked against measurements."}, {"for": ["0.77 nm, of Al18Hf6", "0.94 nm, of Al27Hf9"], "about": "Plane-wave DFT in VASP, for perfect, free-standing cuts through the crystal, relaxed in r²SCAN in their shortest repeat, and scaled to each other method's lattice. PBEsol+SOC has spin–orbit coupling. Sizes are nominal. The ballistic conductance counts the open channels at 300 K, and isn't a resistivity. It hasn't been checked against measurements."}], "members": [{"member": "0.44 nm, of Al6Hf2", "note": "An atom moved by 1.6 Å from the ideal cut, so this has partly rebuilt itself, and may no longer have the named faces or the crystal's packing. It has moments in r²SCAN, unlike the bulk in these runs. r²SCAN tends to overestimate a metal's moments, so they may be too large or spurious. In PBEsol the conductance changes by over half within 0.1 eV of the chemical potential, so a small error in the levels would move it much.", "r²SCAN": 1.98, "PBEsol": 2.05, "RPBE": 1.68}, {"member": "0.63 nm, of Al12Hf4", "note": "An atom moved by 2.0 Å from the ideal cut, so this has partly rebuilt itself, and may no longer have the named faces or the crystal's packing. It has moments in r²SCAN, unlike the bulk in these runs. r²SCAN tends to overestimate a metal's moments, so they may be too large or spurious. In r²SCAN it has a gap, so only thermal carriers conduct, and their number is very unsure, as these functionals usually underestimate gaps. The work function is then counted from within that gap.", "r²SCAN": 1.88, "PBEsol": 1.95, "RPBE": 1.6}, {"member": "0.77 nm, of Al18Hf6", "note": "An atom moved by 1.4 Å from the ideal cut, so this has partly rebuilt itself, and may no longer have the named faces or the crystal's packing. It has moments in r²SCAN, unlike the bulk in these runs. r²SCAN tends to overestimate a metal's moments, so they may be too large or spurious. The methods differ by over half on the largest moment, which is part of their spread. Its moments gain only 7 meV, on few k-points, and weren't checked on denser ones, which removed some such gains in other wires. In PBEsol, RPBE and PBEsol+SOC the conductance changes by over half within 0.1 eV of the chemical potential, so a small error in the levels would move it much.", "r²SCAN": 1.96, "PBEsol": 2.01, "RPBE": 1.66}, {"member": "0.94 nm, of Al27Hf9", "note": "An atom moved by 2.0 Å from the ideal cut, so this has partly rebuilt itself, and may no longer have the named faces or the crystal's packing. One of PBEsol's two first relaxations ran out of steps, and might have ended lower. In r²SCAN the conductance changes by over half within 0.1 eV of the chemical potential, so a small error in the levels would move it much.", "r²SCAN": 1.9, "PBEsol": 1.97, "RPBE": 1.62}], "agreement": {"margin": 0.03, "all methods": {"on_each_member's_sign": {"agree": 4, "disagree": 0}, "on_each_pair's_order": {"agree": 4, "disagree": 0, "too_close_to_tell": 2}}, "PBEsol against r²SCAN": {"on_each_member's_sign": {"agree": 4, "disagree": 0}, "on_each_pair's_order": {"agree": 4, "disagree": 0, "too_close_to_tell": 2}, "mean_difference": 0.065, "mean_absolute_difference_as_percent_of_the_mean_size": 3.4, "mean_absolute_difference_in_changes_between_members_as_percent_of_their_mean_size": 16.7}, "RPBE against r²SCAN": {"on_each_member's_sign": {"agree": 4, "disagree": 0}, "on_each_pair's_order": {"agree": 4, "disagree": 0, "too_close_to_tell": 2}, "mean_difference": -0.29, "mean_absolute_difference_as_percent_of_the_mean_size": 15.0, "mean_absolute_difference_in_changes_between_members_as_percent_of_their_mean_size": 22.2}}}]}